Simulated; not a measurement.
{"series": "Local modes of Na_Zn–S_O in wurtzite ZnO, by charge", "what_changes": "the charge", "about": "These values are gathered from the members' own records, and the series may have further members that aren't given here. A pair of members is compared in the methods that have both. The methods disagree on it if two put it in opposite orders, each by more than any stated margin, and it's otherwise too close to tell if one is within that margin. Signs are counted likewise. A percentage is null where the mean size is within the margin. Agreement between methods doesn't show that they're right.", "quantities": [{"quantity": "the harmonic wavenumber of the highest local vibrational mode of the defect's light atoms and their neighbours, in cm⁻¹", "methods_and_checks": ["Plane-wave PAW DFT in VASP, by finite displacements, in cells of 64 to 224 sites. Each method relaxes the defect itself, on one fixed lattice. A mode counts as local only outside the host's phonon bands, so a defect with none may still vibrate faster than one whose mode lies in a gap between them. Another method's value is for the mode that is highest in r²SCAN, though it may not be that method's own highest. It's r²SCAN's value times their ratio, which may be from a smaller cell or fewer k-points. A small v is a vacancy. For modes of heavier atoms, r²SCAN passed a check against 45 measured lines in semiconductors, with none in an oxide. It found no mode for one. Its harmonic values of the rest were 2.0% off on average and 9% at worst, and its changes between defects in one host were 8% off, with the right sign in 269 of the 270 that were over 3%. HSE06 was about 2% off, and PBEsol and RPBE 3 to 4% too low."], "members": [{"member": "+1", "note": "In r²SCAN it lies 10% above the host's phonon bands. The light atom with the largest share is S (28%), which is nearest to O at 1.72 Å and Zn at 2.29 Å.", "r²SCAN": 644.0, "HSE06": 713.0, "PBEsol": 632.0}, {"member": "+3", "note": "In r²SCAN it lies 32% above the host's phonon bands. The light atom with the largest share is S (31%), which is nearest to O at 1.63 Å and O at 1.63 Å.", "r²SCAN": 773.0, "HSE06": 828.0, "PBEsol": 755.0, "RPBE": 752.0}], "agreement": {"margin": 10.0, "all methods": {"on_each_member's_sign": {"agree": 2, "disagree": 0}, "on_each_pair's_order": {"agree": 1, "disagree": 0}}, "HSE06 against r²SCAN": {"on_each_member's_sign": {"agree": 2, "disagree": 0}, "on_each_pair's_order": {"agree": 1, "disagree": 0}, "mean_difference": 62.0, "mean_absolute_difference_as_percent_of_the_mean_size": 8.8, "mean_absolute_difference_in_changes_between_members_as_percent_of_their_mean_size": 10.9}, "PBEsol against r²SCAN": {"on_each_member's_sign": {"agree": 2, "disagree": 0}, "on_each_pair's_order": {"agree": 1, "disagree": 0}, "mean_difference": -15.0, "mean_absolute_difference_as_percent_of_the_mean_size": 2.1, "mean_absolute_difference_in_changes_between_members_as_percent_of_their_mean_size": 4.7}}}]}